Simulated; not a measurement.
{"title": "Ordered monolayers of R–COOH (R = phenyl) on bare TiN(100)", "method": "Plane-wave PAW DFT in VASP 6.6.1, at 0 K with no vibrations. rev-vdW-DF2 relaxed the structures, and r²SCAN+rVV10, optB88-vdW and BEEF-vdW are single points on those. The three vdW-DFs use VASP's recommended PAW datasets at 500 eV, and r²SCAN+rVV10 harder ones at 600 eV. The single points have real-space projectors, a dipole correction and on a metal a finer mesh of k-points than the relaxations. Smearing is Gaussian, of 0.15 eV on a metal and otherwise 0.03, and energies are extrapolated to none. At each density, rigid molecules with extended chains were packed from random starts, the learned potential PET-MAD-S with D3 relaxed and varied the best of those, and DFT relaxed the lowest few. The free molecule is the lowest of up to four conformers, with its chain extended. Further searches started with a ring lying flat on the face, and at each density also with an upright molecule beside it. That one had to stay bound to the face.", "known_errors": "This kind of calculation missed our marks against measured monolayers, each of which was compared at its measured density, or else at the one with the lowest energy per molecule. For 33 layers the change of work function was off by 0.5 to 0.6 eV (69 to 87%, by the functional), mostly too negative, which is about as poor as guessing one value. Only 8 of those were measured from a clean face, and there rev-vdW-DF2 was off by 0.4 eV (56%). The tilts of 22 were off by 23° (109%), mostly too large. The thicknesses of 13 were off by 18%, and the densities of 18 by 19%, both mostly too small. The energies are unchecked. A second, harder search of 55 random layers found a packing over 0.1 eV lower for 3 of them, by up to 0.3 eV (16%). It moved their changes of work function, which depend strongly on the packing, by about 0.14 eV (12%) on average, and by up to 1.6 eV. Finer k-points moved 16 layers' energies by at most 0.02 eV (0.3% on average). The layer is a perfect crystal with at most three molecules in its cell, on a flat face. So small a cell can space the heads unevenly, which overstates a layer's crowding. A real layer has disordered chains, domains and pinholes, and may rebuild the face, as thiolates do on Cu, Ag and Au by binding adatoms. The search started from the stated form of the head, with acidic protons free to move, so another form may be lower. No barrier to forming the layer, or to its falling apart, was calculated. The energies leave out the entropy that a gas loses on binding, and any solvent, so they don't by themselves say which density forms. ", "face": {"name": "bare TiN(100)", "made": "The slab was cut from the bulk crystal, with 4 atomic layers. The lowest 2 are held at the bulk's places. It keeps the lattice constants of r²SCAN+rVV10, and was relaxed again in each layer's own cell."}, "molecule": {"formula": "C₇H₆O₂", "smiles": "OC(=O)c1ccccc1", "R": "phenyl"}, "equation": "R–COOH → RCOO* + ½ H₂", "notation": "* marks what is on the face, and a negative energy is downhill from the clean face and the gas. A tilt is from the face's normal, and the thickness runs from the clean face's highest atom to each molecule's highest, both other than H, and is averaged over the cell's molecules. The change of work function is that of the vacuum level over the face, against that under the slab.", "layers": [{"molecules_per_nm²": 4.48, "area_per_molecule_Å²": 22.3, "molecules_in_the_cell": 2, "k_points": "4×10", "energy_of_the_equation_per_molecule_eV": {"rev-vdW-DF2": -2.59, "r²SCAN+rVV10": -2.88, "optB88-vdW": -2.9, "BEEF-vdW": -2.29}, "energy_per_area_in_rev-vdW-DF2_eV_per_nm²": -11.6, "change_of_work_function_eV": {"rev-vdW-DF2": -0.19, "r²SCAN+rVV10": -0.08, "optB88-vdW": -0.16, "BEEF-vdW": -0.07}, "work_function_of_the_clean_slab_eV": {"rev-vdW-DF2": 3.18, "r²SCAN+rVV10": 2.79, "optB88-vdW": 3.19, "BEEF-vdW": 3.14}, "tilt_of_each_tail_degrees": [6, 5], "thickness_Å": 6.9, "each_molecule's_bonds_to_the_face_Å": ["O–Ti 2.06, O–Ti 2.07", "O–Ti 2.06, O–Ti 2.07"], "packings_relaxed_with_the_potential": 80, "DFT's_other_packings_above_it_eV_per_molecule": [0.0, 0.01]}, {"molecules_per_nm²": 3.74, "area_per_molecule_Å²": 26.8, "molecules_in_the_cell": 1, "k_points": "7×10", "energy_of_the_equation_per_molecule_eV": {"rev-vdW-DF2": -2.56, "r²SCAN+rVV10": -2.84, "optB88-vdW": -2.84, "BEEF-vdW": -2.34}, "energy_per_area_in_rev-vdW-DF2_eV_per_nm²": -9.5, "change_of_work_function_eV": {"rev-vdW-DF2": -0.19, "r²SCAN+rVV10": -0.08, "optB88-vdW": -0.17, "BEEF-vdW": -0.06}, "work_function_of_the_clean_slab_eV": {"rev-vdW-DF2": 3.2, "r²SCAN+rVV10": 2.8, "optB88-vdW": 3.2, "BEEF-vdW": 3.15}, "tilt_of_each_tail_degrees": [3], "thickness_Å": 6.9, "each_molecule's_bonds_to_the_face_Å": ["O–Ti 2.07, O–Ti 2.07"], "packings_relaxed_with_the_potential": 59}, {"molecules_per_nm²": 3.2, "area_per_molecule_Å²": 31.2, "molecules_in_the_cell": 2, "k_points": "5×6", "energy_of_the_equation_per_molecule_eV": {"rev-vdW-DF2": -2.51, "r²SCAN+rVV10": -2.8, "optB88-vdW": -2.77, "BEEF-vdW": -2.29}, "energy_per_area_in_rev-vdW-DF2_eV_per_nm²": -8.0, "change_of_work_function_eV": {"rev-vdW-DF2": -0.12, "r²SCAN+rVV10": -0.01, "optB88-vdW": -0.09, "BEEF-vdW": 0.0}, "work_function_of_the_clean_slab_eV": {"rev-vdW-DF2": 3.18, "r²SCAN+rVV10": 2.79, "optB88-vdW": 3.19, "BEEF-vdW": 3.14}, "tilt_of_each_tail_degrees": [11, 3], "thickness_Å": 6.9, "each_molecule's_bonds_to_the_face_Å": ["O–Ti 2.06, O–Ti 2.08", "O–Ti 2.06, O–Ti 2.07"], "packings_relaxed_with_the_potential": 80, "DFT's_other_packings_above_it_eV_per_molecule": [0.02, 0.07]}], "between_the_densities": {"molecules_per_nm²_with_the_lowest_energy_per_molecule": {"rev-vdW-DF2": 4.48, "r²SCAN+rVV10": 4.48, "optB88-vdW": 4.48, "BEEF-vdW": 3.74}, "one_density_is_within_0.05_eV_of_the_lowest_in_every_method": true, "energy_of_each_added_molecule_eV": {"from 3.20 to 3.74 per nm²": {"rev-vdW-DF2": -2.8, "r²SCAN+rVV10": -3.1, "optB88-vdW": -3.2, "BEEF-vdW": -2.7}, "from 3.74 to 4.48 per nm²": {"rev-vdW-DF2": -2.8, "r²SCAN+rVV10": -3.1, "optB88-vdW": -3.2, "BEEF-vdW": -2.1}}, "note": "An added molecule's energy is a small difference between two layers, which magnifies their errors several times."}, "structure_of_one_layer": {"molecules_per_nm²": 4.48, "cell_Å": [[-0.0, 10.77, 0.0], [-4.142, -0.828, 0.0], [0.0, 0.0, 30.0]], "atoms_Å": ["Ti -0.41 2.07 1.00 held", "N -2.49 1.66 1.00 held", "Ti -2.49 1.66 3.11 held", "N -0.41 2.07 3.11 held", "Ti -0.42 2.09 5.22", "N -2.49 1.66 5.25", "Ti -2.49 1.65 7.37", "N -2.87 3.75 7.32", "Ti -2.90 3.73 1.00 held", "N -0.83 4.14 1.00 held", "Ti -0.83 4.14 3.11 held", "N -2.90 3.73 3.11 held", "Ti -2.89 3.73 5.24", "N -0.82 4.15 5.26", "Ti -0.81 4.14 7.38", "N -1.21 6.21 7.31", "Ti -3.73 7.87 1.00 held", "N -1.66 8.28 1.00 held", "Ti -1.66 8.28 3.11 held", "N -3.73 7.87 3.11 held", "Ti -3.73 7.85 5.22", "N -1.66 8.28 5.26", "Ti -1.67 8.29 7.37", "N -2.08 -0.42 7.36", "Ti -2.07 -0.41 1.00 held", "N 0.00 0.00 1.00 held", "Ti 0.00 0.00 3.11 held", "N -2.07 -0.41 3.11 held", "Ti -2.08 -0.41 5.23", "N -0.01 -0.00 5.24", "Ti -0.01 -0.00 7.23", "N -0.43 2.05 7.30", "Ti -1.24 6.21 1.00 held", "N -3.31 5.80 1.00 held", "Ti -3.31 5.80 3.11 held", "N -1.24 6.21 3.11 held", "Ti -1.23 6.21 5.24", "N -3.31 5.80 5.26", "Ti -3.29 5.81 7.38", "N -3.76 7.89 7.30", "O -1.92 8.06 9.41", "C -2.56 7.12 10.00", "O -3.11 6.12 9.41", "C -2.70 7.19 11.48", "C -3.29 6.13 12.18", "C -3.40 6.18 13.56", "C -2.95 7.31 14.26", "C -2.37 8.37 13.57", "C -2.24 8.32 12.18", "H -3.66 5.27 11.62", "H -3.87 5.35 14.10", "H -3.04 7.35 15.35", "H -2.00 9.24 14.11", "H -1.77 9.13 11.63", "O -4.66 3.09 9.42", "C -3.77 2.38 10.00", "O -2.82 1.76 9.40", "C -3.84 2.25 11.48", "C -2.96 1.39 12.16", "C -3.03 1.28 13.55", "C -3.97 2.03 14.26", "C -4.86 2.88 13.59", "C -4.80 2.98 12.20", "H -2.22 0.84 11.59", "H -2.33 0.64 14.08", "H -4.02 1.95 15.35", "H -5.61 3.45 14.14", "H -5.49 3.63 11.66"]}, "run_times": ["rev-vdW-DF2 relaxation of a molecule in VASP, with the learned potential PET-MAD-S choosing the steps (15 atoms): 346 s on 32 vCPUs (AMD EPYC).", "single points of a molecule in VASP, in rev-vdW-DF2, optB88-vdW, BEEF-vdW (15 atoms): 244 s on 32 vCPUs (AMD EPYC).", "single points of a molecule in VASP, in r²SCAN+rVV10 (15 atoms): 182 s on 32 vCPUs (AMD EPYC).", "rev-vdW-DF2 relaxation of a molecule in VASP, with the learned potential PET-MAD-S choosing the steps (2 atoms): 160 s on 8 vCPUs (AMD EPYC).", "single points of a molecule in VASP, in rev-vdW-DF2, optB88-vdW, BEEF-vdW (2 atoms): 206 s on 8 vCPUs (AMD EPYC).", "single points of a molecule in VASP, in r²SCAN+rVV10 (2 atoms): 183 s on 8 vCPUs (AMD EPYC).", "search over packings with the learned potential PET-MAD-S and D3, 5 runs (68 to 84 atoms): 315 to 671 s each on 32 vCPUs (AMD EPYC).", "rev-vdW-DF2 relaxation in VASP, with the learned potential PET-MAD-S choosing the steps, 8 runs (56 to 84 atoms): 1,242 to 2,730 s each on 32 vCPUs (AMD EPYC, Intel Xeon).", "rev-vdW-DF2 relaxation in VASP, with the learned potential PET-MAD-S choosing the steps, 6 runs (24 to 40 atoms): 766 to 2,349 s each on 16 vCPUs (AMD EPYC).", "single points in VASP, in rev-vdW-DF2, optB88-vdW, BEEF-vdW, 4 runs (56 to 84 atoms): 2,601 to 3,906 s each on 32 vCPUs (AMD EPYC).", "single points in VASP, in rev-vdW-DF2, optB88-vdW, BEEF-vdW, 4 runs (24 to 40 atoms): 1,914 to 3,334 s each on 16 vCPUs (AMD EPYC, Intel Xeon).", "single points in VASP, in r²SCAN+rVV10, 6 runs (24 to 84 atoms): 1,775 to 7,384 s each on 32 vCPUs (AMD EPYC, Intel Xeon).", "single points in VASP, in rev-vdW-DF2, with spin, 2 runs (68 to 84 atoms): 721 to 1,782 s each on 32 vCPUs (AMD EPYC).", "search over packings with the learned potential PET-MAD-S and D3, 2 runs (38 atoms): 222 to 263 s each on 16 vCPUs (AMD EPYC).", "single points in VASP, in rev-vdW-DF2, with spin (38 atoms): 851 s on 16 vCPUs (AMD EPYC)."]}